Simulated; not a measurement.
{"film": "amorphous In–Ga–Mg oxide (In:Ga:Mg = 1:1:1)", "defect": "an oxygen vacancy", "series": "Oxygen vacancies in amorphous In–Ga–Mg oxide (In:Ga:Mg = 1:1:1), from site to site", "method": "Plane-wave PAW DFT in our DFT code, at the one k-point (¼, ¼, ¼) and at the film's own fixed lattice. r²SCAN found the structures, with the middle of a smooth cutoff at 330 eV in the searches and then at 540 eV. HSE06, DD-PBE0 and HISS are single points at those structures, at 510 eV. DD-PBE0 has 1/ε∞ = 0.3 of exact exchange, by the film's calculated ε∞, and HISS is a double range-separated hybrid. An even number of electrons was relaxed without spin, and then tested for a lower magnetic state in r²SCAN, but in the hybrids only at saddles with a narrow gap. \"HSE06, relaxed\" is no single point, but has each structure converged again in HSE06. At each charge DFT relaxed starting structures about the site, and for a full shell that stayed there a learned potential proposed more. The lowest form at the site was taken, which needn't be the lowest in the cell. Where hops were searched, it then settled, step by step, into any lower minimum that it reaches with its electrons kept, either over less than 0.2 eV or, if that minimum is no hop away, by a way no higher than its lowest hop. Values are for the settled form unless they say otherwise. A vacancy lies at that O site of the perfect film which is left over when all O are matched to those by the least movement, so it can move while trapped electrons stay on some of the same metals. An ionised one often settles at another site, and its main level then includes that move. Annealing, which wasn't done, would let an ionised one find lower sites and the glass close up further about it, and so raise its levels. Where no other start held two electrons, some moved metals or an O by 1 to 3 Å to make room for them, and how fast such a form arises is unknown. A hop moves an O or H by over 1.5 Å to another site, or changes what an H is bonded to. It keeps any trapped electrons at every minimum and saddle on its way, and in r²SCAN has a barrier back of at least 0.15 eV. Its barrier is r²SCAN's highest saddle over the start, with no zero-point energy or correction for images. Where it has several, those within 0.1 eV of that one were tested too, and some lower ones, as where its prefactor is large. Its rate adds the waiting time over any of them that lengthens the wait by a quarter or more in some method. An untested one may still be the slowest. A rate is along that one way, and counts no time in any minimum but the start. A hop's end may fall further. A single hop may be undone, so these aren't the activation energies of diffusion. Climbing-image nudged elastic bands (NEBs) ran towards the likeliest neighbouring minima. A saddle was sought at each hump, and any that converged was relaxed down both sides, until saddles, or NEBs with no hump, joined the two ends, or a few rounds had run. The lowest hops found are given, with each sort of end in turn. Rates are from harmonic transition-state theory with quantum modes and no thermal expansion, times Skodje and Truhlar's tunnelling factor for a parabolic barrier. A prefactor is one saddle's rate divided by exp(−barrier/kT), so it includes the zero-point energy, which the barrier leaves out. Every method's rate has r²SCAN's prefactor, in which any other mode within 15 cm⁻¹ of zero counts as 15. The modes are the whole cell's, at the lower cutoff. Structures and charges are r²SCAN's. A metal counts as bonded to O and to H within 2.65 and 2.45 Å for In, 2.35 and 2.2 Å for Ga and 2.65 and 2.45 Å for Mg. A bond to O is broken or made if it passes that by 0.15 Å on both sides. Coordinates are in Å from the O, the vacant site, the H or the middle of two H.", "film's_making": "The film is modelled by 6 cubic and periodic cells of 154 atoms, with no surface and no hydrogen of their own. They're fully oxidised (In at +3, Ga at +3, Mg at +2), so no cation dopes them, and they have no carriers. A learned potential cooled each from a melt, at 30 K/ps from 1,900 to 700 K, at no pressure. Its cations began mixed at random, and cells so small can't show whether they would separate. r²SCAN relaxed the cells to zero pressure, though a cube keeps a shear stress, mostly of 1 to 2 GPa, and aged them: it put a vacancy (neutral, and +2) or a proton at each O, or a hydride beside each metal atom, relaxed, undid that and relaxed again, and kept forms that were over 0.04 eV lower with no O–O or metal–metal bond. A wider search can still find lower ones. A sputtered or ALD film isn't made so, and its structure may differ.", "known_errors": "A random sample of defects was repeated, across some tens of amorphous oxides of In or Sn with various other cations. At the same structures, 55 r²SCAN barriers differed in VASP by 0.04 eV (root mean square; 5% of their mean). Against the RPA at the same structures, 227 barriers differed by 14% of their mean in r²SCAN, 8% in HSE06, 7% in DD-PBE0 and 18% in HISS (root mean squares). On average r²SCAN's were 7% lower, and HISS's 7% higher. The following tests are of the same methods in amorphous In–Ga–Zn oxides, and not in this film. At 34 sites r²SCAN's search was repeated with twice the effort and another seed. Of their 50 lowest barriers, 37 stayed within 0.05 eV. The rest moved by a median of 24%, and three several-fold, mostly as the defect began in another form. At the full cutoff and with opposite finite differences, 12 hops' r²SCAN prefactors moved by 0.08 of a decade (root mean square; 20%), but the harmonic approximation itself wasn't tested. Converged again in cells eight times as large, in r²SCAN at the lower cutoff, 61 barriers moved by 0.10 eV (root mean square; 12% of their mean), and most where the defect rearranges the film widely. Nine more had saddles whose filled level lay over r²SCAN's conduction edge or within 0.3 eV of it, and at least four of those ionised. Even with their electrons kept at the defect, the nine fell by 25% on average (17% in HSE06 at those structures), and two by over 75%. ", "lab_check": "Nothing that this method gives for defects in this film has been checked against measurements. Against six measured amorphous oxides with Sn or Mg, HSE06's gaps were on average 31% too narrow, and HISS's and DD-PBE0's 12 and 15% off (root mean squares). What follows is of the same method in oxides of In, Ga and Zn alone. We found no measured barrier or rate that is known to be this defect's, so these values are unchecked. Models of films' anneals and transistors' drift that were built on like calculations have missed their tests against measurements.", "cell": {"atoms": "In22 Ga22 Mg22 O88", "side_Å": 12.51, "film's_density_g/cm³": 5.2}, "site": "cell 5, site 85 (InGaMg2), an O that was chosen at random, apart from its cell's others", "charges": [{"charge": "+2", "start": {"vacant_O_site_in_the_perfect_film": {"its_metals_(and_how_many_O_each_has)": "Ga at 1.90 Å (4 O), Mg at 2.02 Å (4 O), Mg at 2.09 Å (5 O), In at 2.62 Å (6 O)", "Bader_charge_e": -1.49, "electron's_potential_energy_over_the_mean_at_O_eV": 0.12}}, "search": "13 relaxations at neighbouring places, 19 NEBs and 17 saddles, after pooling with another search in this cell", "hops": [{"hop": "the vacancy moves", "saddles_on_the_way": 2, "at_the_highest": "a rearrangement on the way", "film's_change": {"furthest_move": "O by 1.91 Å", "move_over_0.5_Å": "3 O, 1 Ga, 2 Mg and 1 In", "bonds_broken": "1 In–O, 2 Ga–O and 1 Mg–O", "bonds_made": "1 In–O, 1 Ga–O and 1 Mg–O"}, "saddle": {"its_unstable_mode_moves_most": "Ga", "moving_O's_metals": "Ga at 1.80 Å (4 O), Ga at 1.81 Å (3 O), Mg at 2.02 Å (5 O)", "atoms_within_3.5_Å_of_the_moving_O_xyz": "O 0.00 0.00 0.00; Ga 1.49 -0.79 0.64; Ga -0.73 -0.39 -1.61; Mg -1.05 1.66 0.47; O -1.61 1.15 -1.86; O 2.79 0.53 0.77; O -2.80 0.78 0.56; O 1.98 -2.19 -0.46; O 0.18 2.18 2.07; O -0.75 -2.07 -2.07; O 1.78 -1.23 2.41", "imaginary_wavenumber_cm⁻¹": 45}, "end": {"metals_about_the_emptied_site": "InGa2Mg"}, "end_over_the_start_eV": {"r²SCAN": 0.3, "HSE06": 0.34, "DD-PBE0": 0.39, "HISS": 0.46, "HSE06, relaxed": 0.33}, "barrier_eV": {"r²SCAN": 0.67, "HSE06": 0.67, "DD-PBE0": 0.71, "HISS": 0.77, "HSE06, relaxed": 0.67}, "barrier's_range_across_methods": {"eV": 0.11, "percent_of_their_mean": 15}, "zero-point_change_eV": -0.04, "rates": {"100 °C": {"prefactor_THz": 81.0, "log10_of_the_rate_per_second": {"r²SCAN": 4.9, "HSE06": 4.8, "DD-PBE0": 4.3, "HISS": 3.5, "HSE06, relaxed": 4.9}, "range_in_decades": 1.4}, "250 °C": {"prefactor_THz": 75.0, "log10_of_the_rate_per_second": {"r²SCAN": 7.5, "HSE06": 7.4, "DD-PBE0": 7.0, "HISS": 6.4, "HSE06, relaxed": 7.4}, "range_in_decades": 1.0}, "400 °C": {"prefactor_THz": 72.0, "log10_of_the_rate_per_second": {"r²SCAN": 8.9, "HSE06": 8.8, "DD-PBE0": 8.5, "HISS": 8.1, "HSE06, relaxed": 8.9}, "range_in_decades": 0.8}}}, {"hop": "the vacancy moves", "saddles_on_the_way": 1, "at_the_highest": "a rearrangement on the way", "film's_change": {"furthest_move": "Mg by 1.71 Å", "move_over_0.5_Å": "4 Mg, 10 O, 2 In and 2 Ga", "bonds_broken": "4 In–O, 4 Ga–O and 7 Mg–O", "bonds_made": "3 In–O and 4 Mg–O"}, "saddle": {"its_unstable_mode_moves_most": "O", "moving_O's_metals": "Ga at 1.77 Å (4 O), Ga at 1.79 Å (4 O)", "atoms_within_3.5_Å_of_the_moving_O_xyz": "O 0.00 0.00 0.00; Ga -0.29 -1.41 1.04; Ga 0.21 -0.12 -1.77; O 0.27 -0.35 2.69; O 1.94 -0.72 -1.92; O -0.29 1.49 -2.56; O -2.12 -1.71 1.48; O -1.02 -1.18 -2.77; O -2.23 1.25 1.92; O 0.24 -3.13 0.72; In 3.24 0.01 -0.42; Mg 1.87 0.92 2.56; O 2.84 1.54 0.92; Ga -3.20 -0.19 1.35", "imaginary_wavenumber_cm⁻¹": 40}, "end": {"metals_about_the_emptied_site": "InGaMg2"}, "end_over_the_start_eV": {"r²SCAN": 0.67, "HSE06": 0.56, "DD-PBE0": 0.57, "HISS": 0.54, "HSE06, relaxed": 0.54}, "barrier_eV": {"r²SCAN": 1.22, "HSE06": 1.12, "DD-PBE0": 1.14, "HISS": 1.14, "HSE06, relaxed": 1.1}, "barrier's_range_across_methods": {"eV": 0.12, "percent_of_their_mean": 11}, "zero-point_change_eV": 0.0, "rates": {"100 °C": {"prefactor_THz": 23.0, "log10_of_the_rate_per_second": {"r²SCAN": -3.1, "HSE06": -1.7, "DD-PBE0": -2.0, "HISS": -2.1, "HSE06, relaxed": -1.4}, "range_in_decades": 1.6}, "250 °C": {"prefactor_THz": 26.0, "log10_of_the_rate_per_second": {"r²SCAN": 1.7, "HSE06": 2.7, "DD-PBE0": 2.4, "HISS": 2.4, "HSE06, relaxed": 2.9}, "range_in_decades": 1.2}, "400 °C": {"prefactor_THz": 27.0, "log10_of_the_rate_per_second": {"r²SCAN": 4.3, "HSE06": 5.1, "DD-PBE0": 4.9, "HISS": 4.9, "HSE06, relaxed": 5.2}, "range_in_decades": 0.9}}}, {"hop": "the vacancy moves", "saddles_on_the_way": 3, "film's_change": {"furthest_move": "O by 2.47 Å", "move_over_0.5_Å": "4 O and 4 Mg", "bonds_broken": "1 In–O, 4 Ga–O and 3 Mg–O", "bonds_made": "1 Ga–O and 5 Mg–O"}, "saddle": {"its_unstable_mode_moves_most": "O", "moving_O's_metals": "Ga at 1.82 Å (4 O), Mg at 1.93 Å (3 O)", "atoms_within_3.5_Å_of_the_moving_O_xyz": "O 0.00 0.00 0.00; Ga -0.40 -0.44 -1.72; Mg 0.80 1.07 1.38; O -1.59 1.67 -1.49; O 0.54 -2.14 -1.70; In -2.32 -1.47 1.25; O 0.87 2.85 0.65; Ga 2.57 1.10 -1.32; O 0.85 -2.49 1.71; Ga 0.68 -3.08 -0.11; Ga -2.80 1.48 -0.16; In -0.10 3.09 -1.16; O -2.05 -0.87 -2.46; O 0.91 0.37 3.20; O 0.42 0.50 -3.34; O -3.24 0.33 1.18", "imaginary_wavenumber_cm⁻¹": 166}, "end": {"metals_about_the_emptied_site": "InGa2Mg"}, "end_over_the_start_eV": {"r²SCAN": -0.07, "HSE06": -0.11, "DD-PBE0": -0.06, "HISS": -0.04, "HSE06, relaxed": -0.13}, "barrier_eV": {"r²SCAN": 1.36, "HSE06": 1.37, "DD-PBE0": 1.45, "HISS": 1.54, "HSE06, relaxed": 1.35}, "barrier's_range_across_methods": {"eV": 0.19, "percent_of_their_mean": 13}, "zero-point_change_eV": -0.08, "rates": {"100 °C": {"prefactor_THz": 1000.0, "log10_of_the_rate_per_second": {"r²SCAN": -3.4, "HSE06": -3.4, "DD-PBE0": -4.5, "HISS": -5.7, "HSE06, relaxed": -3.2}, "range_in_decades": 2.6}, "250 °C": {"prefactor_THz": 830.0, "log10_of_the_rate_per_second": {"r²SCAN": 1.8, "HSE06": 1.8, "DD-PBE0": 1.0, "HISS": 0.1, "HSE06, relaxed": 2.0}, "range_in_decades": 1.8}, "400 °C": {"prefactor_THz": 760.0, "log10_of_the_rate_per_second": {"r²SCAN": 4.7, "HSE06": 4.6, "DD-PBE0": 4.0, "HISS": 3.4, "HSE06, relaxed": 4.8}, "range_in_decades": 1.4}}}, {"hop": "the vacancy moves", "saddles_on_the_way": 1, "at_the_highest": "a rearrangement on the way", "film's_change": {"furthest_move": "O by 2.60 Å", "move_over_0.5_Å": "5 O, 3 Ga, 4 Mg and 1 In", "bonds_broken": "3 In–O, 4 Ga–O and 4 Mg–O", "bonds_made": "1 In–O, 2 Ga–O and 5 Mg–O"}, "saddle": {"its_unstable_mode_moves_most": "Ga", "moving_O's_metals": "Ga at 2.00 Å (4 O), In at 2.20 Å (5 O), Mg at 2.21 Å (5 O)", "atoms_within_3.5_Å_of_the_moving_O_xyz": "O 0.00 0.00 0.00; Ga -0.23 0.41 1.94; In -0.55 -1.06 -1.85; Mg 2.15 -0.33 -0.43; Ga 0.43 2.35 -0.11; O 0.67 2.04 1.67; O 2.02 1.70 -0.73; O 1.62 -0.99 -2.39; O -2.99 -1.07 0.17; O 0.27 -3.08 -1.27; O 0.72 -0.44 3.26; O -2.00 0.35 2.71", "imaginary_wavenumber_cm⁻¹": 121}, "end": {"metals_about_the_emptied_site": "In3Ga"}, "end_over_the_start_eV": {"r²SCAN": 1.54, "HSE06": 1.53, "DD-PBE0": 1.6, "HISS": 1.71}, "barrier_eV": {"r²SCAN": 2.2, "HSE06": 2.31, "DD-PBE0": 2.44, "HISS": 2.68, "HSE06, relaxed": 2.31}, "barrier's_range_across_methods": {"eV": 0.48, "percent_of_their_mean": 20}, "zero-point_change_eV": -0.11, "rates": {"100 °C": {"prefactor_THz": 470.0, "log10_of_the_rate_per_second": {"r²SCAN": -15.1, "HSE06": -16.6, "DD-PBE0": -18.3, "HISS": -21.6, "HSE06, relaxed": -16.5}, "range_in_decades": 6.5}, "250 °C": {"prefactor_THz": 310.0, "log10_of_the_rate_per_second": {"r²SCAN": -6.7, "HSE06": -7.8, "DD-PBE0": -9.0, "HISS": -11.4, "HSE06, relaxed": -7.7}, "range_in_decades": 4.6}, "400 °C": {"prefactor_THz": 260.0, "log10_of_the_rate_per_second": {"r²SCAN": -2.1, "HSE06": -2.9, "DD-PBE0": -3.8, "HISS": -5.7, "HSE06, relaxed": -2.8}, "range_in_decades": 3.6}}, "notes": ["At the end, relaxing in HSE06 led to another structure, with a move of 0.7 Å, so that has no value."]}]}, {"charge": "0", "start": {"vacant_O_site_in_the_perfect_film": {"its_metals_(and_how_many_O_each_has)": "Ga at 1.90 Å (4 O), Mg at 2.02 Å (4 O), Mg at 2.09 Å (5 O), In at 2.62 Å (6 O)", "Bader_charge_e": -1.49, "electron's_potential_energy_over_the_mean_at_O_eV": 0.12}, "trapped_electrons": {"of_the_highest_filled_level": "Ga with 3 O has 35% (and gains 1.16 e), Mg with 3 O has 12% (and gains 0.05 e)", "closest_of_those_metals": "Ga–Mg at 2.98 Å, against 3.33 in the perfect film"}}, "search": "14 relaxations at neighbouring places, 12 NEBs and 18 saddles", "ionising": "It can give electrons to the conduction band. In r²SCAN the lowest such way found has its top 0.48 eV over the start. That is only an upper bound, and has no rate, since the band lies well over its true edge at this k-point.", "hops": "None with a converged saddle and its electrons trapped all the way was found within about 3.5 eV, which doesn't show that there is none.", "notes": ["The search went on past any minimum in which its electrons stayed on the same two metals, or in the same lone pair of a Sn, Sb or Ge, and counted that as its own site."]}], "note_on_the_runs": "A run of rough relaxations has up to four, with the time of all and the steps of the longest.", "run_times": ["rough r²SCAN relaxations of a search, in our DFT code, 8 runs (153 atoms): 76 to 1,804 s each on 4 vCPUs (AMD EPYC, Intel Xeon).", "rough r²SCAN bands, with their saddles and descents, in our DFT code, 31 runs (153 atoms): 183 to 6,470 s each on 4 vCPUs (AMD EPYC, Intel Xeon).", "r²SCAN saddle search and single point, in our DFT code, 6 runs (153 atoms): 152 to 757 s each on 8 vCPUs (AMD EPYC, Intel Xeon).", "a rough r²SCAN saddle and its descents, in our DFT code (153 atoms): 343 s on 4 vCPUs (AMD EPYC 9755).", "single points in HSE06, DD-PBE0, HISS, with the search for lower states, in our DFT code, 4 runs (153 atoms): 36 to 51 s each on one H100.", "HSE06 saddle search and single point, in our DFT code, 3 runs (153 atoms): 28 to 33 s each on one H100.", "r²SCAN relaxation and single point, in our DFT code, 4 runs (153 atoms): 124 to 313 s each on 8 vCPUs (AMD EPYC, Intel Xeon).", "single points in HSE06, DD-PBE0, HISS, with the search for lower states, in our DFT code, 4 runs (153 atoms): 669 to 972 s each on 16 vCPUs (AMD EPYC, Intel Xeon).", "HSE06 relaxation and single point, in our DFT code, 3 runs (153 atoms): 408 to 765 s each on 16 vCPUs (AMD EPYC, Intel Xeon).", "the whole cell's rough r²SCAN force constants, by finite differences, in our DFT code, 5 runs (153 atoms): 147 to 256 s each on one H100.", "HSE06 saddle search and single point, in our DFT code (153 atoms): 2,354 s on 16 vCPUs (AMD EPYC).", "HSE06 relaxation and single point, in our DFT code (153 atoms): 22 s on one H100."]}